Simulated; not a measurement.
{"material": "Pnma PbCl₂(001) on P2₁/c La₂SiO₅(100)", "family": "junctions of semiconductors and insulators", "design": {"substrate": "La2SiO5", "film": "PbCl2", "fit": 1}, "method": "One abrupt interface between two stoichiometric slabs in vacuum, at 0 K, with the film strained to the substrate. Indices are on the axes of each space group's standard setting. Each crystal was relaxed beforehand in r²SCAN+rVV10 in VASP. The learned potential PET-MAD ranked its faces and endings, and with D3 chose the arrangement, and but for magnetic metals and some other magnets set the film's thinning and inner displacements and each slab's far face, which DFT holds as they are. r²SCAN+rVV10 in our DFT code (PAW, 480 eV, dipole correction) relaxed up to 6 Å on each side of the interface, and the same atoms of each slab alone, for up to three pairs of endings. The values are those of the pair with the highest work of separation less the cost of its two cuts, which is the potential's less what the bare slabs gain in DFT. Band edges are those of the unstrained bulk crystals in HSE06, plus any spin–orbit shift, lined up by the atoms' potentials in each slab's middle, and followed to the interface along any field there. The spin–orbit shifts of PbCl₂ are HSE06's own, on that build. They're how far the whole zone's edges move, against the mean potential, when the coupling is turned on. The spin–orbit shifts of La₂SiO₅ are from r²SCAN in VASP.", "check_against_measurements": {"summary": "The valence offsets were compared with published measurements on 103 pairs, whatever face was measured, and the conduction offsets on 40, many of them derived from measured gaps. They were 0.91 and 0.93 eV off (root mean square). Half of the valence offsets were within 0.38 eV, but 19 missed by over 1 eV, and the worst by 3.9 eV. Sorted afterwards, those with a face that is said to be made neutral by a partly filled plane, or with a warning of a field, did no better than predicting no change, and those with a gap of over 6 eV were about 1.2 eV off. The work and the dipole are unchecked. About a fifth of the library was added after this comparison: most of its magnets, ordered alloys and semimetals, every crystal of over 24 atoms, and those with Pr, Nd or a noble gas.", "properties": {"valence offset": {"bar": "missed, with a mean error in a change of 0.92 eV, against a bar of 0.35 and 1.76 for predicting no change", "least_change_taken_as_resolved": "0.95 eV"}, "conduction offset": {"bar": "missed, with a mean error in a change of 0.70 eV, against a bar of 0.35 and 1.42 for predicting no change", "least_change_taken_as_resolved": "0.95 eV"}}}, "warnings": ["Only those faces of La₂SiO₅ that have small cells were tried, so it may have one of lower energy.", "Nothing tests how far the two crystals would react in time, or whether this interface could be grown. Other faces, endings or oxygen contents can give very different values."], "caution": "Some of these results are doubtful; see the notes after them.", "substrate": {"formula": "La2SiO5", "space_group": "P2_1/c", "lattice_lengths_A": [9.279, 7.502, 7.012], "face": "(100)", "cells_in_the_ending": 1, "outer_planes_before_relaxing": "La₂O₂, O₂ at 0.4 Å, Si₂O₂ at 1.0 Å, O₄ at 2.6 Å", "on_the_relaxed_bare_face": "each element's outermost atom lies at a depth of 0.0 Å for O, 0.1 Å for La and 0.6 Å for Si", "hse06_gap_eV": 6.24, "r2scan_rvv10_gap_without_spin_orbit_coupling_eV": 5.07, "spin_orbit_coupling_included": true, "bare_ionisation_energy_eV": 6.05, "bare_electron_affinity_eV": -0.2}, "film": {"formula": "PbCl2", "space_group": "Pnma", "lattice_lengths_A": [7.567, 4.524, 9.055], "face": "(001)", "cells_in_the_ending": 1, "outer_planes_before_relaxing": "Cl, PbCl at 0.7 Å, PbCl at 2.2 Å, Cl at 2.9 Å", "on_the_relaxed_bare_face": "each element's outermost atom lies at a depth of 0.0 Å for Cl and 0.8 Å for Pb", "note": "The lattice lengths are the unstrained crystal's, and the bare levels the strained film's.", "hse06_gap_eV": 4.14, "r2scan_rvv10_gap_without_spin_orbit_coupling_eV": 4.26, "spin_orbit_coupling_included": true, "bare_ionisation_energy_eV": 7.33, "bare_electron_affinity_eV": 3.19}, "fit": "3 cells of PbCl₂(001) on 2 of La₂SiO₅(100), with [100] along [010], in 105.2 Å² and 264 atoms; the film is strained by +3.3% and −0.9% in the plane and −1.1% along its normal", "values": {"valence_offset_eV": 0.11, "conduction_offset_eV": -1.99, "work_of_separation_J_per_m2": 0.89, "shortest_distance_across_A": 2.32, "interface_dipole_eV": 1.4, "alignment": "between types I and II, as the two valence edges are nearly level"}, "standard_errors": {}, "definitions": {"valence_offset_eV": "The film's valence edge less the substrate's.", "conduction_offset_eV": "The film's conduction edge less the substrate's.", "work_of_separation_J_per_m2": "The energy to part the interface into two relaxed slabs, with the film still strained.", "shortest_distance_across_A": "The shortest distance between an atom of the substrate and one of the film.", "interface_dipole_eV": "How far joining raises the film's levels against the substrate's, from where a common vacuum level puts them."}, "search": ["the learned potential PET-MAD, with D3's dispersion, relaxed 32 placings, and has a work of separation of 0.87 J/m² for this one", "La₂SiO₅ ends, before relaxing and in one cell of its face, in La₂O₂, O₂ at 0.4 Å, Si₂O₂ at 1.0 Å, O₄ at 2.6 Å", "PbCl₂ ends, before relaxing and in one cell of its face, in Cl, PbCl at 0.7 Å, PbCl at 2.2 Å, Cl at 2.9 Å"], "other_endings": [], "bonding": "shortest distance across 2.32 Å (Pb–O, the film's atom first); contacts within 1.17 times their covalent radii and 0.7 Å of both atoms' shortest: Pb–O 3.8 per nm² at 2.32–2.46 Å, Cl–La 7.6 per nm² at 2.84–3.27 Å", "structure": {"cell_A": [[0.0, 7.502, 0.0], [-14.023, 0.0, 0.0], [0.0, 0.0, 56.0]], "symbols": "O O La La O O Si Si O O O O O O La La La La O O O O O O Si Si O O La La O O O O La La O O Si Si O O O O O O La La La La O O O O O O Si Si O O La La O O O O La La O O Si Si O O O O O O La La La La O O O O O O Si Si O O La La O O O O La La O O Si Si O O O O O O La La La La O O O O O O Si Si O O La La O O O O La La O O Si Si O O O O O O La La La La O O O O O O Si Si O O La La O O O O La La O O Si Si O O O O O O La La La La O O O O O O Si Si O O La La O O Cl Pb Cl Cl Pb Cl Cl Pb Cl Cl Pb Cl Cl Pb Cl Cl Pb Cl Cl Pb Cl Cl Pb Cl Cl Pb Cl Cl Pb Cl Cl Pb Cl Cl Pb Cl Cl Pb Cl Cl Pb Cl Cl Pb Cl Cl Pb Cl Cl Pb Cl Cl Pb Cl Cl Pb Cl Cl Pb Cl Cl Pb Cl Cl Pb Cl Cl Pb Cl Cl Pb Cl", "substrate_atoms": 192, "positions_from_the_learned_potential_A": [[-3.82, 2.06, 6.62], [-0.32, 1.68, 6.63], [-3.93, 4.42, 6.6], [-0.43, 6.83, 6.6], [-1.63, 4.18, 6.58], [-5.14, 7.06, 6.58], [-4.02, 0.57, 7.21], [-0.51, 3.17, 7.22], [-6.2, 4.18, 7.25], [-2.7, 7.07, 7.25], [-4.26, 0.82, 8.86], [-0.76, 2.93, 8.86], [-3.88, 4.63, 8.85], [-0.37, 6.61, 8.85], [-6.22, 4.69, 9.74], [-2.71, 6.56, 9.74], [-2.99, 2.74, 9.98], [-6.49, 1.01, 9.98], [-5.26, 2.82, 10.87], [-1.75, 0.93, 10.87], [-4.99, 6.49, 10.93], [-1.49, 4.76, 10.93], [-2.89, 3.22, 12.45], [-6.4, 0.53, 12.45], [-5.18, 6.92, 12.5], [-1.68, 4.34, 12.5], [-0.41, 3.47, 13.08], [-3.92, 0.28, 13.08], [-5.09, 2.6, 13.29], [-1.58, 1.15, 13.29], [-5.42, 5.65, 13.45], [-1.92, 5.61, 13.45], [-6.73, 1.86, 15.08], [-3.22, 1.89, 15.08], [-0.05, 4.91, 15.24], [-3.55, 6.35, 15.24], [-4.72, 4.03, 15.46], [-1.22, 7.22, 15.46], [-6.96, 0.58, 16.04], [-3.46, 3.17, 16.04], [-2.25, 4.28, 16.09], [-5.75, 6.97, 16.09], [-0.15, 0.99, 17.62], [-3.66, 2.76, 17.62], [-6.9, 4.7, 17.67], [-3.39, 6.55, 17.67], [-2.15, 4.69, 18.56], [-5.66, 6.57, 18.56], [-5.95, 2.82, 18.77], [-2.44, 0.94, 18.77], [-1.2, 2.8, 19.66], [-4.71, 0.95, 19.66], [-0.94, 6.51, 19.72], [-4.44, 4.74, 19.72], [-5.85, 3.22, 21.24], [-2.35, 0.53, 21.24], [-1.13, 6.92, 21.29], [-4.64, 4.34, 21.29], [-3.38, 3.47, 21.87], [-6.88, 0.28, 21.87], [-1.04, 2.6, 22.09], [-4.55, 1.15, 22.09], [-1.37, 5.65, 22.25], [-4.88, 5.61, 22.25], [-2.68, 1.86, 23.88], [-6.18, 1.89, 23.88], [-3.01, 4.91, 24.04], [-6.52, 6.35, 24.04], [-0.67, 4.03, 24.25], [-4.18, 7.22, 24.25], [-2.91, 0.58, 24.83], [-6.42, 3.17, 24.83], [-5.21, 4.28, 24.88], [-1.7, 6.97, 24.88], [-3.1, 1.0, 26.4], [-6.61, 2.75, 26.4], [-2.83, 4.71, 26.46], [-6.34, 6.56, 26.43], [-5.13, 4.71, 27.34], [-1.63, 6.56, 27.39], [-1.87, 2.83, 27.6], [-5.39, 0.92, 27.57], [-4.17, 2.83, 28.43], [-0.64, 0.95, 28.43], [-4.0, 6.5, 28.53], [-0.38, 4.76, 28.55], [-1.84, 3.32, 30.08], [-5.33, 0.56, 30.14], [-4.07, 6.97, 30.13], [-0.51, 4.31, 30.15], [-6.39, 3.32, 30.55], [-2.83, 0.52, 30.32], [-4.07, 2.84, 30.74], [-0.57, 0.91, 30.79], [-4.23, 5.66, 31.06], [-0.58, 5.64, 31.06], [-10.84, 2.06, 6.62], [-7.33, 1.68, 6.63], [-10.95, 4.42, 6.6], [-7.44, 6.83, 6.6], [-8.64, 4.18, 6.58], [-12.15, 7.06, 6.58], [-11.03, 0.57, 7.21], [-7.52, 3.17, 7.22], [-13.21, 4.18, 7.25], [-9.71, 7.07, 7.25], [-11.27, 0.82, 8.86], [-7.77, 2.93, 8.86], [-10.89, 4.63, 8.85], [-7.39, 6.61, 8.85], [-13.23, 4.69, 9.74], [-9.73, 6.56, 9.74], [-10.0, 2.74, 9.98], [-13.5, 1.01, 9.98], [-12.27, 2.82, 10.87], [-8.76, 0.93, 10.87], [-12.0, 6.49, 10.93], [-8.5, 4.76, 10.93], [-9.9, 3.22, 12.45], [-13.41, 0.53, 12.45], [-12.2, 6.92, 12.5], [-8.69, 4.34, 12.5], [-7.42, 3.47, 13.08], [-10.93, 0.28, 13.08], [-12.1, 2.6, 13.29], [-8.6, 1.15, 13.29], [-12.43, 5.65, 13.45], [-8.93, 5.61, 13.45], [-13.74, 1.86, 15.08], [-10.23, 1.89, 15.08], [-7.06, 4.91, 15.24], [-10.57, 6.35, 15.24], [-11.74, 4.03, 15.46], [-8.23, 7.22, 15.46], [-13.98, 0.58, 16.04], [-10.47, 3.17, 16.04], [-9.26, 4.28, 16.09], [-12.76, 6.97, 16.09], [-7.16, 0.99, 17.62], [-10.67, 2.76, 17.62], [-13.91, 4.7, 17.67], [-10.4, 6.55, 17.67], [-9.16, 4.69, 18.56], [-12.67, 6.57, 18.56], [-12.96, 2.82, 18.77], [-9.46, 0.94, 18.77], [-8.22, 2.8, 19.66], [-11.72, 0.95, 19.66], [-7.95, 6.51, 19.72], [-11.46, 4.74, 19.72], [-12.87, 3.22, 21.24], [-9.36, 0.53, 21.24], [-8.15, 6.92, 21.29], [-11.65, 4.34, 21.29], [-10.39, 3.47, 21.87], [-13.89, 0.28, 21.87], [-8.05, 2.6, 22.09], [-11.56, 1.15, 22.09], [-8.38, 5.65, 22.25], [-11.89, 5.61, 22.25], [-9.69, 1.86, 23.88], [-13.19, 1.89, 23.88], [-10.02, 4.91, 24.04], [-13.53, 6.35, 24.04], [-7.69, 4.03, 24.25], [-11.19, 7.22, 24.25], [-9.93, 0.58, 24.83], [-13.43, 3.17, 24.83], [-12.22, 4.28, 24.88], [-8.71, 6.97, 24.88], [-10.12, 1.0, 26.4], [-13.63, 2.76, 26.4], [-9.87, 4.7, 26.43], [-13.38, 6.53, 26.45], [-12.14, 4.7, 27.37], [-8.62, 6.54, 27.35], [-8.91, 2.82, 27.52], [-12.41, 0.91, 27.56], [-11.19, 2.79, 28.44], [-7.67, 0.93, 28.39], [-10.85, 6.52, 28.48], [-7.39, 4.73, 28.49], [-8.86, 3.22, 29.95], [-12.37, 0.38, 29.98], [-11.05, 6.88, 30.09], [-7.61, 4.3, 30.08], [-13.36, 3.23, 30.51], [-9.89, 0.4, 30.64], [-11.13, 2.76, 30.78], [-7.62, 1.09, 30.72], [-11.08, 5.49, 30.91], [-7.92, 5.62, 30.94], [-7.25, 3.72, 49.42], [-9.58, 2.03, 48.64], [-9.58, 6.41, 48.72], [-7.25, 1.03, 47.27], [-7.24, 5.58, 47.26], [-9.58, 3.58, 46.43], [-9.59, 7.46, 44.89], [-7.25, 1.87, 44.28], [-7.24, 4.9, 44.1], [-9.59, 2.76, 42.78], [-9.59, 5.8, 42.6], [-7.26, 0.23, 41.97], [-7.25, 3.98, 40.43], [-9.58, 2.04, 39.81], [-9.57, 6.5, 39.62], [-7.23, 1.15, 38.31], [-7.24, 5.61, 38.12], [-9.63, 3.69, 37.45], [-9.72, 0.29, 35.69], [-7.33, 2.04, 35.47], [-7.29, 4.88, 35.16], [-9.09, 2.82, 32.99], [-9.47, 5.8, 32.68], [-7.0, 0.14, 33.3], [-2.57, 3.72, 49.42], [-4.91, 2.03, 48.64], [-4.9, 6.41, 48.72], [-2.57, 1.03, 47.27], [-2.56, 5.58, 47.26], [-4.91, 3.58, 46.43], [-4.91, 7.46, 44.89], [-2.58, 1.87, 44.28], [-2.57, 4.9, 44.1], [-4.91, 2.76, 42.78], [-4.91, 5.8, 42.6], [-2.58, 0.23, 41.97], [-2.57, 3.98, 40.43], [-4.9, 2.04, 39.81], [-4.9, 6.5, 39.62], [-2.56, 1.15, 38.31], [-2.56, 5.61, 38.12], [-4.93, 3.67, 37.5], [-4.89, 0.08, 35.98], [-2.67, 1.85, 35.42], [-2.6, 4.87, 35.26], [-4.83, 2.78, 33.58], [-4.8, 5.79, 33.49], [-2.53, 0.05, 33.24], [-11.92, 3.72, 49.42], [-0.23, 2.03, 48.64], [-0.23, 6.41, 48.72], [-11.92, 1.03, 47.27], [-11.91, 5.58, 47.26], [-0.23, 3.58, 46.43], [-0.24, 7.46, 44.89], [-11.93, 1.87, 44.28], [-11.92, 4.9, 44.1], [-0.24, 2.76, 42.78], [-0.24, 5.8, 42.6], [-11.93, 0.23, 41.97], [-11.92, 3.98, 40.43], [-0.23, 2.04, 39.81], [-0.22, 6.5, 39.62], [-11.91, 1.15, 38.31], [-11.91, 5.61, 38.12], [-0.12, 3.69, 37.42], [-0.16, 7.49, 35.97], [-12.04, 1.82, 35.49], [-11.79, 4.53, 34.31], [-0.96, 2.83, 33.2], [-0.28, 5.55, 33.45], [-12.3, 0.66, 32.94]], "relaxed_positions_A": [[-3.82, 2.06, 6.62], [-0.32, 1.68, 6.63], [-3.93, 4.42, 6.6], [-0.43, 6.83, 6.6], [-1.63, 4.18, 6.58], [-5.14, 7.06, 6.58], [-4.02, 0.57, 7.21], [-0.51, 3.17, 7.22], [-6.2, 4.18, 7.25], [-2.7, 7.07, 7.25], [-4.26, 0.82, 8.86], [-0.76, 2.93, 8.86], [-3.88, 4.63, 8.85], [-0.37, 6.61, 8.85], [-6.22, 4.69, 9.74], [-2.71, 6.56, 9.74], [-2.99, 2.74, 9.98], [-6.49, 1.01, 9.98], [-5.26, 2.82, 10.87], [-1.75, 0.93, 10.87], [-4.99, 6.49, 10.93], [-1.49, 4.76, 10.93], [-2.89, 3.22, 12.45], [-6.4, 0.53, 12.45], [-5.18, 6.92, 12.5], [-1.68, 4.34, 12.5], [-0.41, 3.47, 13.08], [-3.92, 0.28, 13.08], [-5.09, 2.6, 13.29], [-1.58, 1.15, 13.29], [-5.42, 5.65, 13.45], [-1.92, 5.61, 13.45], [-6.73, 1.86, 15.08], [-3.22, 1.89, 15.08], [-0.05, 4.91, 15.24], [-3.55, 6.35, 15.24], [-4.72, 4.03, 15.46], [-1.22, 7.22, 15.46], [-6.96, 0.58, 16.04], [-3.46, 3.17, 16.04], [-2.25, 4.28, 16.09], [-5.75, 6.97, 16.09], [-0.15, 0.99, 17.62], [-3.66, 2.76, 17.62], [-6.9, 4.7, 17.67], [-3.39, 6.55, 17.67], [-2.15, 4.69, 18.56], [-5.66, 6.57, 18.56], [-5.95, 2.82, 18.77], [-2.44, 0.94, 18.77], [-1.2, 2.8, 19.66], [-4.71, 0.95, 19.66], [-0.94, 6.51, 19.72], [-4.44, 4.74, 19.72], [-5.85, 3.22, 21.24], [-2.35, 0.53, 21.24], [-1.13, 6.92, 21.29], [-4.64, 4.34, 21.29], [-3.38, 3.47, 21.87], [-6.88, 0.28, 21.87], [-1.04, 2.6, 22.09], [-4.55, 1.15, 22.09], [-1.37, 5.65, 22.25], [-4.88, 5.61, 22.25], [-2.68, 1.86, 23.88], [-6.18, 1.89, 23.88], [-3.01, 4.91, 24.04], [-6.52, 6.35, 24.04], [-0.67, 4.03, 24.25], [-4.18, 7.22, 24.25], [-2.91, 0.58, 24.83], [-6.42, 3.17, 24.83], [-5.21, 4.28, 24.88], [-1.7, 6.97, 24.88], [-3.1, 1.0, 26.41], [-6.61, 2.75, 26.41], [-2.83, 4.7, 26.48], [-6.34, 6.58, 26.45], [-5.13, 4.71, 27.33], [-1.63, 6.56, 27.38], [-1.87, 2.84, 27.62], [-5.38, 0.92, 27.59], [-4.17, 2.84, 28.45], [-0.63, 0.94, 28.45], [-4.0, 6.49, 28.55], [-0.38, 4.76, 28.57], [-1.83, 3.32, 30.12], [-5.33, 0.55, 30.18], [-4.06, 6.97, 30.15], [-0.51, 4.32, 30.17], [-6.38, 3.33, 30.58], [-2.82, 0.51, 30.35], [-4.07, 2.84, 30.75], [-0.57, 0.9, 30.81], [-4.21, 5.66, 31.1], [-0.58, 5.66, 31.09], [-10.84, 2.06, 6.62], [-7.33, 1.68, 6.63], [-10.95, 4.42, 6.6], [-7.44, 6.83, 6.6], [-8.64, 4.18, 6.58], [-12.15, 7.06, 6.58], [-11.03, 0.57, 7.21], [-7.52, 3.17, 7.22], [-13.21, 4.18, 7.25], [-9.71, 7.07, 7.25], [-11.27, 0.82, 8.86], [-7.77, 2.93, 8.86], [-10.89, 4.63, 8.85], [-7.39, 6.61, 8.85], [-13.23, 4.69, 9.74], [-9.73, 6.56, 9.74], [-10.0, 2.74, 9.98], [-13.5, 1.01, 9.98], [-12.27, 2.82, 10.87], [-8.76, 0.93, 10.87], [-12.0, 6.49, 10.93], [-8.5, 4.76, 10.93], [-9.9, 3.22, 12.45], [-13.41, 0.53, 12.45], [-12.2, 6.92, 12.5], [-8.69, 4.34, 12.5], [-7.42, 3.47, 13.08], [-10.93, 0.28, 13.08], [-12.1, 2.6, 13.29], [-8.6, 1.15, 13.29], [-12.43, 5.65, 13.45], [-8.93, 5.61, 13.45], [-13.74, 1.86, 15.08], [-10.23, 1.89, 15.08], [-7.06, 4.91, 15.24], [-10.57, 6.35, 15.24], [-11.74, 4.03, 15.46], [-8.23, 7.22, 15.46], [-13.98, 0.58, 16.04], [-10.47, 3.17, 16.04], [-9.26, 4.28, 16.09], [-12.76, 6.97, 16.09], [-7.16, 0.99, 17.62], [-10.67, 2.76, 17.62], [-13.91, 4.7, 17.67], [-10.4, 6.55, 17.67], [-9.16, 4.69, 18.56], [-12.67, 6.57, 18.56], [-12.96, 2.82, 18.77], [-9.46, 0.94, 18.77], [-8.22, 2.8, 19.66], [-11.72, 0.95, 19.66], [-7.95, 6.51, 19.72], [-11.46, 4.74, 19.72], [-12.87, 3.22, 21.24], [-9.36, 0.53, 21.24], [-8.15, 6.92, 21.29], [-11.65, 4.34, 21.29], [-10.39, 3.47, 21.87], [-13.89, 0.28, 21.87], [-8.05, 2.6, 22.09], [-11.56, 1.15, 22.09], [-8.38, 5.65, 22.25], [-11.89, 5.61, 22.25], [-9.69, 1.86, 23.88], [-13.19, 1.89, 23.88], [-10.02, 4.91, 24.04], [-13.53, 6.35, 24.04], [-7.69, 4.03, 24.25], [-11.19, 7.22, 24.25], [-9.93, 0.58, 24.83], [-13.43, 3.17, 24.83], [-12.22, 4.28, 24.88], [-8.71, 6.97, 24.88], [-10.12, 1.0, 26.41], [-13.63, 2.76, 26.41], [-9.87, 4.69, 26.45], [-13.38, 6.54, 26.47], [-12.14, 4.7, 27.36], [-8.62, 6.54, 27.34], [-8.9, 2.83, 27.53], [-12.4, 0.91, 27.58], [-11.18, 2.8, 28.45], [-7.66, 0.93, 28.42], [-10.85, 6.52, 28.5], [-7.39, 4.73, 28.51], [-8.85, 3.22, 29.98], [-12.35, 0.38, 30.01], [-11.05, 6.87, 30.11], [-7.6, 4.31, 30.1], [-13.36, 3.25, 30.55], [-9.88, 0.37, 30.7], [-11.12, 2.77, 30.79], [-7.61, 1.09, 30.73], [-11.08, 5.47, 30.94], [-7.91, 5.64, 30.96], [-7.24, 3.76, 49.39], [-9.58, 2.07, 48.62], [-9.58, 6.45, 48.7], [-7.24, 1.07, 47.24], [-7.24, 5.61, 47.23], [-9.58, 3.62, 46.41], [-9.58, 7.5, 44.86], [-7.25, 1.9, 44.26], [-7.24, 4.94, 44.08], [-9.59, 2.8, 42.76], [-9.58, 5.84, 42.57], [-7.25, 0.27, 41.95], [-7.25, 4.02, 40.41], [-9.58, 2.08, 39.79], [-9.57, 6.54, 39.6], [-7.23, 1.19, 38.28], [-7.23, 5.65, 38.09], [-9.63, 3.72, 37.47], [-9.74, 0.31, 35.7], [-7.36, 2.06, 35.43], [-7.29, 4.9, 35.19], [-9.08, 2.83, 33.02], [-9.47, 5.83, 32.68], [-7.0, 0.13, 33.33], [-2.57, 3.76, 49.39], [-4.91, 2.07, 48.62], [-4.9, 6.45, 48.7], [-2.57, 1.07, 47.24], [-2.56, 5.61, 47.23], [-4.9, 3.62, 46.41], [-4.91, 7.5, 44.86], [-2.58, 1.9, 44.26], [-2.57, 4.94, 44.08], [-4.91, 2.8, 42.76], [-4.91, 5.84, 42.57], [-2.58, 0.27, 41.95], [-2.57, 4.02, 40.41], [-4.9, 2.08, 39.79], [-4.89, 6.54, 39.6], [-2.56, 1.19, 38.28], [-2.56, 5.65, 38.09], [-4.93, 3.71, 37.52], [-4.88, 0.08, 36.0], [-2.68, 1.85, 35.4], [-2.59, 4.87, 35.26], [-4.83, 2.78, 33.61], [-4.79, 5.78, 33.48], [-2.51, 0.04, 33.25], [-11.92, 3.76, 49.39], [-0.23, 2.07, 48.62], [-0.23, 6.45, 48.7], [-11.92, 1.07, 47.24], [-11.91, 5.61, 47.23], [-0.23, 3.62, 46.41], [-0.24, 7.5, 44.86], [-11.93, 1.9, 44.26], [-11.92, 4.94, 44.08], [-0.24, 2.8, 42.76], [-0.24, 5.84, 42.57], [-11.93, 0.27, 41.95], [-11.92, 4.02, 40.41], [-0.23, 2.08, 39.79], [-0.22, 6.54, 39.6], [-11.91, 1.19, 38.28], [-11.91, 5.65, 38.09], [-0.13, 3.73, 37.44], [-0.16, 7.48, 36.0], [-12.08, 1.83, 35.46], [-11.77, 4.57, 34.4], [-0.92, 2.82, 33.24], [-0.26, 5.54, 33.46], [-12.3, 0.62, 32.96]], "largest_force_eV_per_A": 0.014}, "notes_on_the_results": {"warnings": ["The comparison with measurements had no search of the whole zone, and took every spin–orbit shift from r²SCAN, so it doesn't test how the edges of PbCl₂ are found here."]}, "run_times": ["structure search with the learned potential PET-MAD and D3 (264 atoms): 496 s on 16 vCPUs (Intel Xeon).", "r²SCAN+rVV10 potentials and edges of a bulk crystal in our DFT code, 2 runs (12 to 32 atoms): 6 to 19 s each on 16 vCPUs (AMD EPYC, Intel Xeon).", "HSE06 band edges of a bulk crystal in our DFT code (32 atoms): 12 s on 60 vCPUs (AMD EPYC).", "HSE06 band edges of a bulk crystal in our DFT code (12 atoms): 9 s on 16 vCPUs (AMD EPYC).", "r²SCAN+rVV10 relaxation of a slab in our DFT code, 3 runs (72 to 264 atoms): 35 to 677 s each on 16 vCPUs (AMD EPYC, Intel Xeon).", "r²SCAN+rVV10 single point of a slab in our DFT code (264 atoms): 828 s on 60 vCPUs (Intel Xeon).", "r²SCAN+rVV10 single point of a slab in our DFT code, 2 runs (72 to 192 atoms): 24 to 185 s each on 16 vCPUs (AMD EPYC).", "HSE06 band edges of La₂SiO₅, at listed points and over the zone, in our DFT code (32 atoms): 32 s on 16 vCPUs (AMD EPYC).", "HSE06 band edges of PbCl₂, at listed points and over the zone, in our DFT code (12 atoms): 16 s on 16 vCPUs (AMD EPYC).", "HSE06 band edges of PbCl₂ over the zone, without and with spin–orbit coupling, each started from r²SCAN, in our DFT code (12 atoms): 79 s on 16 vCPUs (Intel Xeon)."]}